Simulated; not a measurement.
{"property": "how strain changes a point defect's energies", "host": "bixbyite In2O3", "formula": "In2O3", "defect": "Hf on a site of In paired with N on a site of O", "symbol": "Hf_In–N_O", "method": "Plane-wave PAW DFT, in a supercell of 160 sites with one k-point away from Γ, Gaussian smearing of 0.01 eV and no symmetry, at 0 K and without vibrations, dispersion or spin–orbit coupling. Each charge starts from its own lowest site, structure and spin, which a search of many sites, rebonded shapes and random moves had found in r²SCAN and HSE06, without strain and with an older build. HSE06 relaxed the atoms to 0.005 eV/Å without strain, and to 0.01 at each strain of the series. DD-r²SCAN and r²SCAN each moved the atoms again, without strain. Each method has its own lattice and elastic constants, and its cutoff's middle is 510 eV in HSE06, 570 eV in DD-r²SCAN and 570 eV in r²SCAN. DD-r²SCAN is a dielectric-dependent global hybrid on r²SCAN, whose 23.2% of exact exchange is the inverse of r²SCAN's optical permittivity. Each relaxed cell was searched for lower electronic states, with an open shell's net spin held. A strained one starts from the unstrained structure and magnetic order, so another form may come lower under strain. Dipoles come from the stress less the perfect supercell's, averaged over the defect's own symmetry. Charged formation energies have Kumagai and Oba's correction, with r²SCAN's static permittivity and its slope in the strain. Their dipoles take the band edge's own slope, in place of the program's estimated offset.", "known_error": "Against measurements, and as a share of their mean size, HSE06 missed the volumes of 12 dopants in Si, Ge, GaAs and diamond by 20% on average, the pressure shifts of 16 levels in Si, Ge, GaAs and InP by 19%, and the traceless dipoles of 6 defects in Si and diamond by 26%, with every clear sign right. Most of those levels' shifts are largely the band's own. No other host was checked, and so no oxide or nitride.", "definitions": "Strain and stress are positive in tension. The conventional cell's a lies along x and its b in the plane of x and y, and tensors are listed as xx, yy, zz, yz, xz and xy. The elastic dipole is minus the formation energy's slope in the strain, with the atoms' chemical potentials fixed. The relaxation volume is that energy's slope in the pressure, where 1 Å³ is 6.24 meV/GPa. It's the crystal's change of volume at a fixed number of sites. An atom's listed neighbours are only its nearest, and may leave out bonds that are over about a tenth longer. A charged defect's values depend on where its electrons go, and have the Fermi level tied to the valence band's top unless they name the conduction band. Where a strain splits either edge, dipoles and slopes take its mean, while the series takes the highest valence state and the lowest conduction one. Under biaxial strain the crystal is a film on the named plane with a free face, and under uniaxial stress a bar along the named direction with free sides, both by linear elasticity. Slopes are for the printed orientation under each equivalent plane or direction. The series takes at each sign the one that lowers the energy most, as if the defect could turn. Each charge is oriented and turned by itself, so the difference of two charges' printed slopes needn't be a level's. The values hold only for the printed form and its copies under the host's symmetry. Any form on an unlike site or along an unlike bond wasn't strained, though it can lie close in energy and have slopes of the other sign.", "notes": ["At the charge +2: In the search this pair lay above its separated parts at every Fermi level, so it isn't bound, and would last only while they can't move.", "At the charge +1: In the search this pair lay above its separated parts at every Fermi level, so it isn't bound, and would last only while they can't move.", "By the search it can also take the charge +3 and +5, at which it wasn't strained.", "All the methods share a supercell and k-point that needn't have the host's symmetry. Where an unpaired electron has nearly equal orbitals to choose from, that can pick one or turn the dipole."], "host_crystal": {"space_group": "Ia-3", "a_b_c_Å": {"HSE06": [10.139, 10.139, 10.139], "DD-r²SCAN": [10.079, 10.079, 10.079], "r²SCAN": [10.157, 10.157, 10.157]}, "volume_per_atom_Å3": {"HSE06": 13.03, "DD-r²SCAN": 12.8, "r²SCAN": 13.1}, "bulk_modulus_GPa": {"HSE06": 171, "DD-r²SCAN": 186, "r²SCAN": 169}, "elastic_constants_in_HSE06_GPa": {"C11": 260, "C12": 127, "C44": 67}, "band_gap_eV": {"HSE06": 2.64, "DD-r²SCAN": 3.67, "r²SCAN": 1.67}, "gap_under_pressure_meV_per_GPa": {"HSE06": 37.1, "DD-r²SCAN": 35.6, "r²SCAN": 33.7}, "dipole_to_add_per_unit_charge_for_the_conduction_band_in_HSE06_eV": [6.3, 6.3, 6.3, 0.0, 0.0, 0.0]}, "states": [{"charge": 2, "net_spin_μB": 0, "structure_in_HSE06": {"point_group_within_0.1_Å": "1", "in_words": "One N has 1 O at 1.52 Å, 1 Hf at 2.07 Å and 2 In at 2.28 to 2.29 Å, and lies 0.67 Å from a site of O, which in the perfect crystal has 4 neighbours at a mean 2.18 Å. One Hf has 1 N at 2.07 Å and 5 O at 2.07 to 2.11 Å, and lies 0.19 Å from a site of In, which in the perfect crystal has 6 neighbours at a mean 2.19 Å. The host's other largest moves are O by 0.82 Å.", "nearest_atoms_Å": ["N -0.96 0.29 0.26", "Hf 0.96 -0.29 -0.27", "O -0.99 -0.83 -0.77", "O 1.90 0.89 1.15", "O 1.55 1.21 -1.58", "O 1.54 -1.85 0.98", "O 1.82 -1.52 -1.74", "In -2.12 2.14 -0.36", "In -2.15 -0.05 2.19"]}, "Bader_charges_and_volumes_in_HSE06": "N -0.97 e and 13.1 Å³; Hf +2.65 e and 10.5 Å³; the perfect host's In +1.97 e and 12.1 Å³; the perfect host's O -1.32 e and 13.6 Å³", "elastic_dipole_eV": {"HSE06": [8.1, 3.0, 1.0, -1.9, 0.6, 0.9], "DD-r²SCAN": [8.7, 3.2, 1.1, -2.1, 0.5, 0.8], "r²SCAN": [8.1, 3.0, 1.1, -1.7, 0.5, 0.7]}, "relaxation_volume_Å3": {"HSE06": 3.8, "DD-r²SCAN": 3.7, "r²SCAN": 3.8}, "relaxation_volume_with_the_Fermi_level_at_the_conduction_band_Å3": {"HSE06": 15.7, "DD-r²SCAN": 15.1, "r²SCAN": 14.6}, "slopes_of_the_formation_energy": {"meV_per_%_of_biaxial_strain": {"(0 0 1)": {"HSE06": -101, "DD-r²SCAN": -107, "r²SCAN": -101}, "(0 1 0)": {"HSE06": -62, "DD-r²SCAN": -66, "r²SCAN": -61}, "(1 0 0)": {"HSE06": 39, "DD-r²SCAN": 44, "r²SCAN": 40}}, "meV_per_%_of_strain_under_uniaxial_stress": {"[1 1 0]": {"HSE06": -46, "DD-r²SCAN": -47, "r²SCAN": -44}, "[1 -1 0]": {"HSE06": -22, "DD-r²SCAN": -27, "r²SCAN": -25}, "[1 0 -1], [0 1 -1]": {"HSE06": -12, "DD-r²SCAN": -14, "r²SCAN": -12}, "[1 0 1]": {"HSE06": -30, "DD-r²SCAN": -29, "r²SCAN": -27}, "[0 1 1]": {"HSE06": 39, "DD-r²SCAN": 42, "r²SCAN": 37}}}}, {"charge": 1, "net_spin_μB": 1, "structure_in_HSE06": {"point_group_within_0.04_Å": "1", "in_words": "One N has 1 Hf at 2.15 Å, 2 In at 2.16 to 2.22 Å and 1 In at 2.48 Å, and lies 0.21 Å from a site of O, which in the perfect crystal has 4 neighbours at a mean 2.18 Å. One Hf has 5 O at 2.04 to 2.19 Å and 1 N at 2.15 Å, and lies on a site of In, which in the perfect crystal has 6 neighbours at a mean 2.19 Å. The largest moments, in μB, are 0.71 on N.", "nearest_atoms_Å": ["Hf 0.64 0.32 -0.80", "N -0.64 -0.32 0.80", "O 1.51 1.81 0.29", "O -0.32 1.79 -1.86", "O 1.87 -0.44 -2.30", "In -2.32 0.64 1.77", "O -0.81 -0.90 -1.85", "O 2.04 -0.88 0.38", "In 0.58 -1.91 1.77", "In -2.01 -1.97 -0.45"]}, "Bader_charges_and_volumes_in_HSE06": "N -1.25 e and 14.9 Å³; Hf +2.71 e and 10.4 Å³", "elastic_dipole_eV": {"HSE06": [2.3, 2.2, 0.4, 0.2, 0.1, 1.0], "DD-r²SCAN": [2.9, 2.6, 0.9, 0.3, 0.1, 0.9], "r²SCAN": [2.0, 1.9, 0.1, 0.1, 0.1, 0.7]}, "relaxation_volume_Å3": {"HSE06": 1.5, "DD-r²SCAN": 1.8, "r²SCAN": 1.3}, "relaxation_volume_with_the_Fermi_level_at_the_conduction_band_Å3": {"HSE06": 7.5, "DD-r²SCAN": 7.5, "r²SCAN": 6.7}, "slopes_of_the_formation_energy": {"meV_per_%_of_biaxial_strain": {"(0 0 1)": {"HSE06": -41, "DD-r²SCAN": -46, "r²SCAN": -39}, "(0 1 0), (1 0 0)": {"HSE06": -5, "DD-r²SCAN": -8, "r²SCAN": -1}}, "meV_per_%_of_strain_under_uniaxial_stress": {"[1 1 0]": {"HSE06": -27, "DD-r²SCAN": -28, "r²SCAN": -23}, "[1 -1 0], [1 0 -1]": {"HSE06": -1, "DD-r²SCAN": -3, "r²SCAN": -1}, "[1 0 1], [0 1 1]": {"HSE06": -4, "DD-r²SCAN": -6, "r²SCAN": -2}, "[0 1 -1]": {"HSE06": 1, "DD-r²SCAN": 2, "r²SCAN": 2}}}}, {"charge": 0, "net_spin_μB": 0, "structure_in_HSE06": {"point_group_within_0.1_Å": "1", "in_words": "One N has 1 Hf at 2.07 Å and 3 In at 2.12 to 2.19 Å, and lies on a site of O, which in the perfect crystal has 4 neighbours at a mean 2.18 Å. One Hf has 1 N at 2.07 Å and 5 O at 2.08 to 2.21 Å, and lies on a site of In, which in the perfect crystal has 6 neighbours at a mean 2.19 Å.", "nearest_atoms_Å": ["Hf 0.64 0.36 -0.73", "N -0.64 -0.36 0.73", "O 1.58 1.89 0.31", "O -0.26 1.88 -1.83", "In -2.18 0.69 1.75", "O 1.95 -0.36 -2.27", "In 0.60 -1.78 1.78", "O 2.12 -0.80 0.39", "In -1.87 -1.79 -0.39", "O -0.73 -0.82 -2.00"]}, "Bader_charges_and_volumes_in_HSE06": "N -1.64 e and 15.1 Å³; Hf +2.69 e and 10.6 Å³", "elastic_dipole_eV": {"HSE06": [0.1, 1.0, 0.7, 0.5, -0.4, -0.1], "DD-r²SCAN": [0.5, 1.3, 1.1, 0.6, -0.4, -0.2], "r²SCAN": [-0.1, 0.7, 0.4, 0.6, -0.3, -0.1]}, "relaxation_volume_Å3": {"HSE06": 0.6, "DD-r²SCAN": 0.8, "r²SCAN": 0.3}, "slopes_of_the_formation_energy": {"meV_per_%_of_biaxial_strain": {"(0 0 1)": {"HSE06": -4, "DD-r²SCAN": -7, "r²SCAN": -1}, "(0 1 0)": {"HSE06": 1, "DD-r²SCAN": -3, "r²SCAN": 4}, "(1 0 0)": {"HSE06": -16, "DD-r²SCAN": -18, "r²SCAN": -13}}, "meV_per_%_of_strain_under_uniaxial_stress": {"[1 1 0]": {"HSE06": -1, "DD-r²SCAN": 0, "r²SCAN": 1}, "[1 -1 0]": {"HSE06": -2, "DD-r²SCAN": -5, "r²SCAN": -2}, "[1 0 -1]": {"HSE06": -5, "DD-r²SCAN": -7, "r²SCAN": -2}, "[1 0 1]": {"HSE06": 6, "DD-r²SCAN": 5, "r²SCAN": 5}, "[0 1 -1]": {"HSE06": 1, "DD-r²SCAN": 2, "r²SCAN": 3}, "[0 1 1]": {"HSE06": -12, "DD-r²SCAN": -14, "r²SCAN": -12}}}}], "levels": [{"transition": "(+2/+1)", "notes": ["These charges' lowest forms are different centres, on unlike sites, along unlike axes or with their parts exchanged. So this level and its shifts hold only if the defect can move from one to the other."], "above_the_valence_band_eV": {"HSE06": 1.43, "DD-r²SCAN": 1.6, "r²SCAN": 0.48}, "growth_of_its_distance_from_the_valence_band_meV_per_GPa": {"HSE06": -14, "DD-r²SCAN": -12, "r²SCAN": -16}, "growth_of_its_distance_from_the_conduction_band_meV_per_GPa": {"HSE06": 51, "DD-r²SCAN": 47, "r²SCAN": 50}}, {"transition": "(+1/0)", "above_the_valence_band_eV": {"HSE06": 1.46, "DD-r²SCAN": 2.04, "r²SCAN": 0.82}, "growth_of_its_distance_from_the_valence_band_meV_per_GPa": {"HSE06": -6, "DD-r²SCAN": -6, "r²SCAN": -6}, "growth_of_its_distance_from_the_conduction_band_meV_per_GPa": {"HSE06": 43, "DD-r²SCAN": 42, "r²SCAN": 40}}], "agreement_of_the_methods": "Each of the defect's volumes and slopes has 3 methods. Of the 22 that aren't close to zero, they agree on every sign, and their range is a median 12% of the largest size. They agree on the order of the charges' volumes.", "series_in_HSE06": {"hydrostatic_pressure": {"volume_change_%": [-1.5, 0.0, 1.5], "pressure_GPa": [2.66, 0.0, -2.47], "band_gap_eV": [2.734, 2.637, 2.543], "charge_+2": {"change_in_formation_energy_meV": [61, 0, -60], "the_same_at_the_conduction_band_meV": [254, 0, -249], "mean_distance_from_N_to_its_1_nearest_O_Å": [1.523, 1.524, 1.525], "mean_distance_from_Hf_to_its_1_nearest_N_Å": [2.06, 2.067, 2.074]}, "charge_+1": {"change_in_formation_energy_meV": [25, 0, -24], "the_same_at_the_conduction_band_meV": [122, 0, -118], "mean_distance_from_N_to_its_1_nearest_Hf_Å": [2.144, 2.154, 2.163], "mean_distance_from_Hf_to_its_5_nearest_O_Å": [2.101, 2.107, 2.114]}, "charge_0": {"change_in_formation_energy_meV": [10, 0, -8], "mean_distance_from_N_to_its_1_nearest_Hf_Å": [2.064, 2.074, 2.085], "mean_distance_from_Hf_to_its_1_nearest_N_Å": [2.064, 2.074, 2.085]}, "(+2/+1)_between_different_centres_above_the_valence_band_eV": [1.391, 1.427, 1.464], "(+1/0)_above_the_valence_band_eV": [1.443, 1.458, 1.474]}, "biaxial_strain_on_(0 0 1)_unless_another_is_named": {"strain_%": [-2.0, -1.0, 0.0, 1.0, 2.0], "stress_GPa": [-5.54, -2.7, 0.0, 2.56, 4.99], "volume_change_per_unit_strain": 1.02, "band_gap_eV": [2.72, 2.685, 2.637, 2.558, 2.467], "rise_of_the_valence_top_beyond_its_mean_slope_meV": [38, 15, 0, 13, 33], "charge_+2": {"plane": ["(1 0 0)", "(1 0 0)", null, "(0 0 1)", "(0 0 1)"], "change_in_formation_energy_meV": [-22, -12, 0, -78, -148], "the_same_at_the_conduction_band_meV": [143, 83, 0, -237, -489], "mean_distance_from_N_to_its_1_nearest_O_Å": [1.523, 1.524, 1.524, 1.524, 1.523], "mean_distance_from_Hf_to_its_1_nearest_N_Å": [2.072, 2.069, 2.067, 2.076, 2.085]}, "charge_+1": {"plane": ["(1 0 0)", "(1 0 0)", null, "(0 0 1)", "(0 0 1)"], "change_in_formation_energy_meV": [26, 14, 0, -30, -57], "the_same_at_the_conduction_band_meV": [108, 61, 0, -110, -228], "mean_distance_from_N_to_its_1_nearest_Hf_Å": [2.143, 2.148, 2.154, 2.159, 2.165], "mean_distance_from_Hf_to_its_5_nearest_O_Å": [2.1, 2.104, 2.107, 2.112, 2.117]}, "charge_0": {"plane": ["(0 1 0)", "(0 1 0)", null, "(1 0 0)", "(1 0 0)"], "change_in_formation_energy_meV": [0, 0, 0, -15, -30], "mean_distance_from_N_to_its_1_nearest_Hf_Å": [2.062, 2.068, 2.074, 2.081, 2.09], "mean_distance_from_Hf_to_its_1_nearest_N_Å": [2.062, 2.068, 2.074, 2.081, 2.09]}, "(+2/+1)_between_different_centres_above_the_valence_band_eV": [1.475, 1.453, 1.427, 1.475, 1.518], "(+1/0)_above_the_valence_band_eV": [1.433, 1.444, 1.458, 1.473, 1.486], "notes": ["At -2%, -1%, +1% and +2%, the two levels of the charge +1 are in reverse order, so these forms give it no stable range there, though another of its centres might."]}, "uniaxial_stress_along_[1 1 0]_unless_another_is_named": {"strain_%": [-1.0, 0.0, 1.0], "stress_GPa": [-1.81, 0.0, 1.74], "volume_change_per_unit_strain": 0.35, "band_gap_eV": [2.654, 2.637, 2.612], "rise_of_the_valence_top_beyond_its_mean_slope_meV": [5, 0, 3], "charge_+2": {"direction": ["[0 1 1]", null, "[1 1 0]"], "change_in_formation_energy_meV": [-30, 0, -41], "the_same_at_the_conduction_band_meV": [3, 0, -92], "mean_distance_from_N_to_its_1_nearest_O_Å": [1.523, 1.524, 1.522], "mean_distance_from_Hf_to_its_1_nearest_N_Å": [2.07, 2.067, 2.066]}, "charge_+1": {"direction": ["[0 1 -1]", null, "[1 1 0]"], "change_in_formation_energy_meV": [4, 0, -24], "the_same_at_the_conduction_band_meV": [21, 0, -50], "mean_distance_from_N_to_its_1_nearest_Hf_Å": [2.149, 2.154, 2.156], "mean_distance_from_Hf_to_its_5_nearest_O_Å": [2.107, 2.107, 2.109]}, "charge_0": {"direction": ["[1 0 1]", null, "[0 1 1]"], "change_in_formation_energy_meV": [-6, 0, -11], "mean_distance_from_N_to_its_1_nearest_Hf_Å": [2.077, 2.074, 2.073], "mean_distance_from_Hf_to_its_1_nearest_N_Å": [2.077, 2.074, 2.073]}, "(+2/+1)_between_different_centres_above_the_valence_band_eV": [1.462, 1.427, 1.443], "(+1/0)_above_the_valence_band_eV": [1.448, 1.458, 1.471], "notes": ["At -1%, the two levels of the charge +1 are in reverse order, so these forms give it no stable range there, though another of its centres might."]}}, "run_times": ["HSE06 relaxation and search for lower states of the perfect supercell, in the DFT code (160 atoms): 33 s on one H200.", "HSE06 relaxation and search for lower states, in the DFT code, 3 runs (160 atoms): 35 to 57 s each on one H100.", "HSE06 relaxations and searches for lower states under strain of the perfect supercell, in the DFT code (160 atoms): 53 s on one H100.", "HSE06 relaxations and searches for lower states under strain of the perfect supercell, in the DFT code, 7 runs (160 atoms): 51 to 116 s each on one H200.", "HSE06 relaxations and searches for lower states under strain, in the DFT code, 3 runs (160 atoms): 233 to 266 s each on one H100.", "DD-r²SCAN relaxation and search for lower states of the perfect supercell, in the DFT code (160 atoms): 50 s on one H100.", "DD-r²SCAN relaxation and search for lower states, in the DFT code, 3 runs (160 atoms): 49 to 55 s each on one H100.", "r²SCAN relaxation and search for lower states of the perfect supercell, in the DFT code (160 atoms): 91 s on 16 vCPUs (AMD EPYC).", "r²SCAN relaxation and search for lower states, in the DFT code, 3 runs (160 atoms): 182 to 208 s each on 16 vCPUs (Intel Xeon 6975P-C)."]}